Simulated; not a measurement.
{"material": "Fd-3m LuIr₂(110) on P2/c Lu₂WO₆(001)", "family": "metals on semiconductors and insulators", "design": {"substrate": "Lu2WO6", "film": "LuIr2", "fit": 1}, "method": "One abrupt interface between two stoichiometric slabs in vacuum, at 0 K, with the film strained to the substrate. Indices are on the axes of each space group's standard setting. Each crystal was relaxed beforehand in r²SCAN+rVV10 in VASP. The learned potential PET-MAD ranked its faces and endings, and with D3 chose the arrangement, and but for magnetic metals and some other magnets set the film's thinning and inner displacements and each slab's far face, which DFT holds as they are. r²SCAN+rVV10 in our DFT code (PAW, 480 eV, dipole correction) relaxed up to 6 Å on each side of the interface, and the same atoms of each slab alone, for up to three pairs of endings. The values are those of the pair with the highest work of separation less the cost of its two cuts, which is the potential's less what the bare slabs gain in DFT. Band edges are those of the unstrained bulk crystals in HSE06, plus any spin–orbit shift from r²SCAN in VASP, lined up by the atoms' potentials in each slab's middle, and followed to the interface along any field there.", "check_against_measurements": {"summary": "The barriers were compared with published measurements on 249 pairs, whatever face was measured and with a pair's two barriers related by its measured gap, and were 0.45 eV off for electrons and 0.53 for holes (root mean square), with the largest misses on wide gaps. Their differences between two substrates under one metal beat predicting none, though for electrons only narrowly without the gaps of over 5 eV, but those between two metals on one substrate didn't: they were 0.44 eV off against 0.38, though 70% of those measured at 0.2 eV or more had the right sign. The works were compared with those of 62 pairs, mostly from liquid drops on ceramics or glass and then raised by 28% (the median by which the solid metals' calculated surface energies exceed their liquids' measured surface tensions), and were 0.76 J/m² too high on average, most of all on nitrides, SiC and diamond, and their differences were worse than predicting none (1.04 against 0.54 J/m²). The dipole is unchecked. Where two metals' barriers were calculated to differ by 0.65 eV or more, the measured difference was typically a third of that, so a ranking of metals is the calculation's, and may not hold in real contacts. The 25 electron barriers that were calculated at 0.6 eV or less, with 1.5 eV or more for holes, were 0.5 eV too low on average. About a fifth of the library was added after this comparison: most of its magnets, ordered alloys and semimetals, every crystal of over 24 atoms, and those with Pr, Nd or a noble gas. Eleven electron barriers with those metals, seven of them Cr's, were then 0.77 eV off, or 0.43 without Cr on BN, which was 2.2 eV too low. Three more were stopped unfinished.", "properties": {"electron barrier": {"bar": "missed, with an error in a change of substrate of 0.63 eV, against a bar of 0.40 and 1.31 for predicting no change", "least_change_taken_as_resolved": "0.65 eV"}, "hole barrier": {"bar": "missed, with an error in a change of substrate of 0.80 eV, against a bar of 0.40 and 1.71 for predicting no change", "least_change_taken_as_resolved": "0.8 eV"}}, "failed": {"a barrier's change between two metals on one substrate": "an error of 0.44 eV, against a bar of 0.40 and 0.38 for predicting no change", "work of separation": "an error in a change of 1.04 J/m², against a bar of 0.45 and 0.54 for predicting no change"}}, "known_limit": "Against measurements of liquid metals on crystals with a gap, this method's works of separation did worse than predicting no change. They are those of ideal, clean faces, and can be many times the measured ones, above all on diamond, SiC and nitrides. Where our DFT code holds a lanthanide's 4f shell in the core, it uses pslibrary's PAW files with an added f projector. That projector was set by agreement with VASP, so a repeat in VASP isn't wholly independent.", "warnings": ["The 4f electrons of Lu are held in the core, as for a trivalent atom, by pslibrary's PAW files with an added f projector that was set by agreement with VASP.", "Only those faces of Lu₂WO₆ that have small cells were tried, so it may have one of lower energy.", "Nothing tests how far the two crystals would react in time, or whether this interface could be grown. Other faces, endings or oxygen contents can give very different values."], "caution": "Some of these results are doubtful; see the notes after them.", "substrate": {"formula": "Lu2WO6", "space_group": "P2/c", "lattice_lengths_A": [7.454, 5.209, 11.105], "face": "(001)", "cells_in_the_ending": 1, "outer_planes_before_relaxing": "O, LuO at 1.3 Å, WO₂ at 1.7 Å, Lu₂O₂ at 3.1 Å (the cut goes through a plane of LuO₂, and leaves it partly filled, with O)", "on_the_relaxed_bare_face": "each element's outermost atom lies at a depth of 0.0 Å for O, 1.5 Å for Lu and 1.5 Å for W", "hse06_gap_eV": 4.74, "r2scan_rvv10_gap_without_spin_orbit_coupling_eV": 3.73, "spin_orbit_coupling_included": true, "bare_ionisation_energy_eV": 8.09, "bare_electron_affinity_eV": 3.35}, "film": {"formula": "LuIr2", "space_group": "Fd-3m", "lattice_lengths_A": [7.431, 7.431, 7.431], "face": "(110)", "cells_in_the_ending": 1, "outer_planes_before_relaxing": "Ir, Lu₂Ir₂ at 1.3 Å, Ir₂ at 2.6 Å (the cut goes through a plane of Ir₂, and leaves it partly filled, with Ir)", "on_the_relaxed_bare_face": "each element's outermost atom lies at a depth of 0.0 Å for Ir and 1.0 Å for Lu", "note": "The lattice lengths are the unstrained crystal's, and the bare levels the strained film's.", "bare_work_function_eV": 4.38}, "fit": "1 cell of LuIr₂(110) on 1 of Lu₂WO₆(001), with [1-10] along [010], in 38.8 Å² and 102 atoms; the film is strained by +0.3% and −0.9% in the plane and +0.4% along its normal", "values": {"electron_barrier_eV": 0.5, "hole_barrier_eV": 4.24, "work_of_separation_J_per_m2": 2.73, "shortest_distance_across_A": 2.11, "interface_dipole_eV": 0.53}, "standard_errors": {}, "definitions": {"electron_barrier_eV": "The substrate's conduction edge less the Fermi level.", "hole_barrier_eV": "The Fermi level less the substrate's valence edge.", "work_of_separation_J_per_m2": "The energy to part the interface into two relaxed slabs, with the film still strained.", "shortest_distance_across_A": "The shortest distance between an atom of the substrate and one of the film.", "interface_dipole_eV": "How far joining raises the film's levels against the substrate's, from where a common vacuum level puts them."}, "search": ["the learned potential PET-MAD, with D3's dispersion, relaxed 64 placings of 6 pairs of endings, and has a work of separation of 2.76 J/m² for this one", "Lu₂WO₆ ends, before relaxing and in one cell of its face, in O, LuO at 1.3 Å, WO₂ at 1.7 Å, Lu₂O₂ at 3.1 Å (the cut goes through a plane of LuO₂, and leaves it partly filled, with O)", "LuIr₂ ends, before relaxing and in one cell of its face, in Ir, Lu₂Ir₂ at 1.3 Å, Ir₂ at 2.6 Å (the cut goes through a plane of Ir₂, and leaves it partly filled, with Ir)"], "other_endings": ["in the same DFT with LuIr₂ ending in Lu₂Ir₂, Ir₂ at 1.3 Å, Lu₂Ir₂ at 2.6 Å, which ranks 0.15 J/m² behind: electron barrier 0.42 eV, hole barrier 4.32 eV, dipole +0.13 eV and work of separation 2.63 J/m², with a bare work function of 3.90 eV for LuIr₂ and Lu–O nearest across (its joined cell's furthest atom, of O, moved 0.43 Å; less sure, for charge in r²SCAN's own bands)", "in the same DFT with Lu₂WO₆ ending in LuO₂, WO₂ at 0.6 Å, Lu₂O₂ at 2.0 Å, O₂ at 2.4 Å and LuIr₂ ending in Lu₂Ir₂, Ir₂ at 1.3 Å, Lu₂Ir₂ at 2.6 Å, which ranks 0.44 J/m² behind: electron barrier 0.80 eV, hole barrier 3.95 eV, dipole +0.05 eV and work of separation 2.42 J/m², with a bare ionisation energy of 7.80 eV for Lu₂WO₆, a bare work function of 3.90 eV for LuIr₂ and Lu–O nearest across (its joined cell's furthest atom, of O, moved 0.61 Å)"], "bonding": "shortest distance across 2.11 Å (Lu–O, the film's atom first); contacts within 1.17 times their covalent radii and 0.7 Å of both atoms' shortest: Lu–O 7.7 per nm² at 2.11–2.21 Å, Ir–O 2.6 per nm² at 2.22 Å, Ir–Lu 5.2 per nm² at 2.89–3.04 Å", "structure": {"cell_A": [[5.209, 0.0, 0.0], [0.0, 7.454, 0.0], [0.0, 0.0, 50.4]], "symbols": "O O Lu O W O O O Lu Lu O O W O O Lu O O O O Lu O W O O O Lu Lu O O W O O Lu O O O O Lu O W O O O Lu Lu O O W O O Lu O O O O Lu O W O O O Lu Lu O O O W O Lu O O Ir Lu Lu Ir Ir Ir Ir Lu Lu Ir Ir Ir Ir Lu Lu Ir Ir Ir Ir Lu Lu Ir Ir Ir Ir Lu Lu Ir Ir Ir", "substrate_atoms": 72, "positions_from_the_learned_potential_A": [[2.04, 0.87, 7.52], [0.07, 6.55, 8.69], [1.21, 4.47, 9.01], [2.45, 6.17, 9.1], [1.33, 0.44, 9.01], [0.5, 2.24, 9.09], [5.13, 4.48, 10.57], [2.64, 0.9, 10.41], [4.26, 2.37, 10.81], [3.92, 6.3, 10.61], [2.45, 4.02, 10.78], [0.09, 0.43, 10.98], [1.25, 4.48, 12.24], [0.69, 2.74, 12.29], [2.46, 6.1, 12.27], [1.59, 0.68, 12.51], [5.11, 5.64, 12.7], [3.34, 2.05, 12.89], [1.82, 4.29, 13.98], [0.17, 0.74, 14.17], [3.57, 5.61, 14.27], [2.8, 0.18, 14.54], [3.93, 1.84, 14.64], [4.48, 3.6, 14.64], [5.02, 5.97, 15.85], [2.5, 2.25, 15.89], [0.96, 3.88, 16.11], [1.24, 0.15, 16.11], [2.5, 5.51, 16.32], [5.02, 1.79, 16.37], [3.93, 5.92, 17.58], [4.48, 4.16, 17.58], [2.8, 0.12, 17.68], [3.57, 2.15, 17.95], [0.17, 7.02, 18.05], [1.82, 3.47, 18.23], [3.39, 5.72, 19.35], [5.04, 2.17, 19.53], [1.64, 7.04, 19.64], [2.41, 1.61, 19.9], [1.28, 3.27, 20.0], [0.73, 5.03, 20.0], [0.19, 7.4, 21.21], [2.7, 3.68, 21.26], [4.25, 5.31, 21.47], [3.97, 1.58, 21.47], [2.7, 6.94, 21.69], [0.19, 3.22, 21.73], [1.28, 7.35, 22.94], [0.73, 5.59, 22.94], [2.41, 1.55, 23.04], [1.64, 3.58, 23.31], [5.04, 0.99, 23.41], [3.39, 4.9, 23.6], [1.85, 7.14, 24.71], [0.15, 3.62, 24.95], [3.57, 1.04, 24.98], [2.78, 3.07, 25.32], [3.93, 4.72, 25.36], [4.48, 6.47, 25.36], [5.04, 1.42, 26.62], [2.57, 5.17, 26.71], [0.97, 6.74, 26.77], [1.28, 3.07, 26.93], [2.57, 0.84, 27.1], [5.09, 4.71, 27.13], [4.76, 7.08, 28.52], [3.95, 1.43, 28.3], [3.04, 3.07, 28.3], [3.67, 5.1, 28.71], [0.28, 2.3, 28.96], [2.98, 1.04, 29.87], [1.17, 6.61, 42.88], [1.17, 1.78, 41.79], [3.77, 7.17, 41.87], [5.08, 4.54, 41.61], [2.47, 4.54, 41.61], [3.77, 2.58, 40.65], [1.16, 6.35, 40.35], [3.77, 5.47, 39.12], [1.16, 3.57, 39.13], [2.47, 0.82, 39.14], [5.07, 0.82, 39.14], [1.17, 6.43, 37.79], [3.77, 2.68, 37.87], [1.16, 1.75, 36.52], [3.77, 7.33, 36.52], [5.07, 4.54, 36.52], [2.47, 4.54, 36.52], [3.77, 2.63, 35.24], [1.15, 6.35, 35.16], [3.77, 5.43, 33.98], [1.17, 3.54, 33.86], [2.49, 0.79, 33.93], [5.09, 0.83, 33.85], [1.2, 6.44, 32.56], [3.76, 2.73, 32.6], [1.24, 1.97, 30.88], [3.75, 7.27, 31.44], [5.02, 4.57, 31.42], [2.46, 4.6, 31.34], [0.98, 6.36, 29.98]], "relaxed_positions_A": [[2.04, 0.87, 7.52], [0.07, 6.55, 8.69], [1.21, 4.47, 9.01], [2.45, 6.17, 9.1], [1.33, 0.44, 9.01], [0.5, 2.24, 9.09], [5.13, 4.48, 10.57], [2.64, 0.9, 10.41], [4.26, 2.37, 10.81], [3.92, 6.3, 10.61], [2.45, 4.02, 10.78], [0.09, 0.43, 10.98], [1.25, 4.48, 12.24], [0.69, 2.74, 12.29], [2.46, 6.1, 12.27], [1.59, 0.68, 12.51], [5.11, 5.64, 12.7], [3.34, 2.05, 12.89], [1.82, 4.29, 13.98], [0.17, 0.74, 14.17], [3.57, 5.61, 14.27], [2.8, 0.18, 14.54], [3.93, 1.84, 14.64], [4.48, 3.6, 14.64], [5.02, 5.97, 15.85], [2.5, 2.25, 15.89], [0.96, 3.88, 16.11], [1.24, 0.15, 16.11], [2.5, 5.51, 16.32], [5.02, 1.79, 16.37], [3.93, 5.92, 17.58], [4.48, 4.16, 17.58], [2.8, 0.12, 17.68], [3.57, 2.15, 17.95], [0.17, 7.02, 18.05], [1.82, 3.47, 18.23], [3.39, 5.72, 19.35], [5.04, 2.17, 19.53], [1.64, 7.04, 19.64], [2.41, 1.61, 19.9], [1.28, 3.27, 20.0], [0.73, 5.03, 20.0], [0.19, 7.4, 21.21], [2.7, 3.68, 21.26], [4.25, 5.31, 21.47], [3.97, 1.58, 21.47], [2.7, 6.94, 21.69], [0.19, 3.22, 21.73], [1.28, 7.35, 22.94], [0.73, 5.59, 22.94], [2.41, 1.55, 23.04], [1.64, 3.58, 23.31], [5.04, 0.99, 23.41], [3.39, 4.9, 23.6], [1.83, 7.14, 24.7], [0.17, 3.62, 24.91], [3.56, 1.03, 25.0], [2.78, 3.06, 25.28], [3.93, 4.71, 25.37], [4.47, 6.47, 25.36], [5.05, 1.4, 26.56], [2.53, 5.16, 26.68], [0.95, 6.75, 26.77], [1.28, 3.05, 26.91], [2.54, 0.84, 27.03], [5.06, 4.68, 27.09], [4.68, 7.03, 28.41], [3.96, 1.4, 28.26], [3.06, 3.05, 28.2], [3.64, 5.07, 28.69], [0.31, 2.26, 28.89], [3.05, 1.07, 29.87], [1.17, 6.6, 42.84], [1.16, 1.77, 41.76], [3.77, 7.15, 41.84], [5.07, 4.52, 41.58], [2.47, 4.52, 41.58], [3.77, 2.57, 40.61], [1.16, 6.34, 40.31], [3.76, 5.45, 39.09], [1.16, 3.55, 39.1], [2.47, 0.8, 39.11], [5.06, 0.8, 39.11], [1.16, 6.41, 37.76], [3.77, 2.66, 37.84], [1.16, 1.73, 36.49], [3.76, 7.31, 36.49], [5.06, 4.52, 36.49], [2.46, 4.52, 36.49], [3.78, 2.64, 35.2], [1.15, 6.33, 35.11], [3.78, 5.42, 33.93], [1.18, 3.52, 33.8], [2.49, 0.77, 33.88], [5.09, 0.82, 33.85], [1.19, 6.43, 32.53], [3.77, 2.72, 32.59], [1.28, 1.99, 30.82], [3.76, 7.27, 31.41], [5.03, 4.56, 31.35], [2.46, 4.6, 31.29], [0.96, 6.36, 29.92]], "largest_force_eV_per_A": 0.075}, "notes_on_the_results": {"warnings": ["Lu₂WO₆'s bare levels, and so the dipole, are those of its partly filled plane, and may be far from a real surface's. So may the line-up, where the crystals hardly bond."]}, "run_times": ["structure search with the learned potential PET-MAD and D3 (102 atoms): 253 s on 16 vCPUs (AMD EPYC).", "r²SCAN+rVV10 potentials and edges of a bulk crystal in our DFT code (36 atoms): 31 s on 16 vCPUs (AMD EPYC).", "HSE06 band edges of a bulk crystal in our DFT code (36 atoms): 98 s on 60 vCPUs (AMD EPYC).", "r²SCAN+rVV10 relaxation of a slab in our DFT code, 7 runs (30 to 102 atoms): 140 to 3,604 s each on 16 vCPUs (Intel Xeon).", "r²SCAN+rVV10 single point of a slab in our DFT code, 7 runs (30 to 102 atoms): 74 to 2,049 s each on 16 vCPUs (Intel Xeon)."]}